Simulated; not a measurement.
{"series": "Paramagnetic pairs with Mn on a site of Ga in wurtzite GaN, at the charge +2", "what_changes": "its partner (a small v is a vacancy)", "about": "These values are gathered from the members' own records, and the series may have further members that aren't given here. A pair of members is compared in the methods that have both. The methods disagree on it if two put it in opposite orders, each by more than any stated margin, and it's otherwise too close to tell if one is within that margin. Signs are counted likewise. A percentage is null where the mean size is within the margin. Agreement between methods doesn't show that they're right.", "quantities": [{"quantity": "the principal hyperfine coupling of ⁶⁹Ga, for the shell and along the axis where it's largest in HSE06, in MHz", "methods_and_checks": ["These are calculated by DFT in VASP, in HSE06, a dielectric-dependent PBE0, r²SCAN and PBEsol, all at HSE06's static structure, with no spin–orbit coupling. Even in the hybrids, a small isotropic part can be off by tens of per cent or more for that reason, as each record's tests on radicals show. Each cell has one k-point. For the same spin density a coupling goes as 1/S. Against measured couplings, HSE06's median error in size was 7% for nuclei other than transition-metal guests' own, which passed our check, and 39% for those, which missed it: d³ and d⁵ ions were too small, and the d⁷ and d⁸ ions of Co, Ni and Cu too large."], "members": [{"member": "As_N, S = 1", "HSE06": 34.9, "DD-PBE0": 34.3, "r²SCAN": 37.3, "PBEsol": 37.1}, {"member": "B_Ga, S = 1", "HSE06": 37.3, "DD-PBE0": 34.7, "r²SCAN": 38.9, "PBEsol": 36.2}, {"member": "Be_i, S = 2", "HSE06": 19.6, "DD-PBE0": 20.1, "r²SCAN": 23.2, "PBEsol": 23.5}, {"member": "F_N, S = 2", "HSE06": 19.0, "DD-PBE0": 19.9, "r²SCAN": 22.5, "PBEsol": 23.9}, {"member": "F_i, S = 1/2", "note": "has opposed spins", "HSE06": 57.0}, {"member": "In_Ga, S = 1", "HSE06": 30.8, "DD-PBE0": 29.0, "r²SCAN": 31.7, "PBEsol": 30.0}, {"member": "N_i, S = 1/2", "note": "has opposed spins", "HSE06": 83.6}, {"member": "P_N, S = 1", "HSE06": 35.5, "DD-PBE0": 34.9, "r²SCAN": 38.3, "PBEsol": 38.5}, {"member": "Sc_Ga, S = 1", "HSE06": 29.8, "DD-PBE0": 28.6, "r²SCAN": 31.8, "PBEsol": 31.5}, {"member": "v_Ga, S = 5/2", "note": "another state is close", "HSE06": -21.5, "DD-PBE0": -21.0, "r²SCAN": -22.6, "PBEsol": -19.6}, {"member": "v_N, S = 3/2", "note": "has opposed spins. In PBEsol this coupling differs between the one k-point and a mesh by 11% of the larger.", "HSE06": -41.7, "DD-PBE0": -41.4, "r²SCAN": -43.7, "PBEsol": -41.9}]}, {"quantity": "the principal hyperfine coupling of ¹⁴N, for the shell and along the axis where it's largest in HSE06, in MHz", "methods_and_checks": ["These are calculated by DFT in VASP, in HSE06, a dielectric-dependent PBE0, r²SCAN and PBEsol, all at HSE06's static structure, with no spin–orbit coupling. Even in the hybrids, a small isotropic part can be off by tens of per cent or more for that reason, as each record's tests on radicals show. Each cell has one k-point. For the same spin density a coupling goes as 1/S. Against measured couplings, HSE06's median error in size was 7% for nuclei other than transition-metal guests' own, which passed our check, and 39% for those, which missed it: d³ and d⁵ ions were too small, and the d⁷ and d⁸ ions of Co, Ni and Cu too large."], "members": [{"member": "As_N, S = 1", "HSE06": -9.97, "DD-PBE0": -7.88, "r²SCAN": -5.82, "PBEsol": -4.14}, {"member": "B_Ga, S = 1", "HSE06": -7.85, "DD-PBE0": -6.54, "r²SCAN": -5.03, "PBEsol": -4.19}, {"member": "Be_i, S = 2", "HSE06": -7.28, "DD-PBE0": -6.35, "r²SCAN": -5.31, "PBEsol": -4.23}, {"member": "F_N, S = 2", "HSE06": -6.43, "DD-PBE0": -5.66, "r²SCAN": -4.6, "PBEsol": -3.91}, {"member": "F_i, S = 1/2", "note": "has opposed spins", "HSE06": -67.8}, {"member": "In_Ga, S = 1", "HSE06": -8.28, "DD-PBE0": -6.51, "r²SCAN": -4.48, "PBEsol": -3.87}, {"member": "N_i, S = 1/2", "note": "has opposed spins", "HSE06": -68.9}, {"member": "P_N, S = 1", "HSE06": -9.31, "DD-PBE0": -7.29, "r²SCAN": -5.4, "PBEsol": -4.02}, {"member": "Sc_Ga, S = 1", "HSE06": -8.2, "DD-PBE0": -6.53, "r²SCAN": -4.61, "PBEsol": -3.88}, {"member": "v_Ga, S = 5/2", "note": "another state is close", "HSE06": 22.6, "DD-PBE0": 21.9, "r²SCAN": 27.6, "PBEsol": 17.3}, {"member": "v_N, S = 3/2", "note": "has opposed spins", "HSE06": -9.94, "DD-PBE0": -8.79, "r²SCAN": -7.23, "PBEsol": -6.07}]}]}